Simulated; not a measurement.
{"formula": "AgGa5Se8", "space_group": "C2", "property": "Bader charges", "method": {"name": "r²SCAN, with Bader's analysis of the density", "program": "our DFT code", "known_error": "In our tests on over 100 crystals, our DFT code's and VASP's mean charges of an element differed by 0.01 e in the median, and by about 0.3 e at most, in perchlorates, where our DFT code's match a calculation with all the electrons."}, "notes": ["A Bader charge is not an oxidation state: in a salt it's usually smaller, and in an alloy it also counts how the atoms share the space.", "Our own script averages the atoms' charges, and gives any maximum of the density on a bond between two like atoms of a non-metal or metalloid to those atoms.", "The remaining notes are on the crystal's structure and ground state.", "r²SCAN puts Cu's and Ag's filled d levels too high, so such a compound's gap is typically 0.6 to 1.1 eV too narrow, and can close."], "values": {"mean_charges_e": {"Ag": 0.29, "Ga": 1.07, "Se": -0.7}, "mean_basin_volumes_Å3": {"Ag": 22.6, "Ga": 14.9, "Se": 31.5}}, "structure": {"cell": {"a": 7.946, "b": 11, "c": 7.99, "beta": 90.55}, "sites": [["Ag", "2a", 0, 0, 0], ["Ga", "2a", 0, 0.4788, 0], ["Ga", "2b", 0, 0.0108, 0.5], ["Ga", "2b", 0, 0.4932, 0.5], ["Ga", "4c", 0.2356, 0.2445, 0.2505], ["Se", "4c", -0.0001, 0.6218, 0.248], ["Se", "4c", 0.0224, 0.1374, 0.7376], ["Se", "4c", 0.2432, 0.8689, 0.4907], ["Se", "4c", 0.2433, 0.3534, 0.9927]], "relaxed_in": "r²SCAN", "starting_structure": "a guess, made by putting other elements into another crystal's structure, and relaxing or resizing it with learned potentials"}, "ground_state": {"method": "r²SCAN", "program": "our DFT code", "energy_above_hull_meV_per_atom": 6, "magnetic_order": "none"}, "run_times": {"this_property": ["Our DFT code, r²SCAN single point with Bader charges (14 atoms, 128 k-points): 24 s on 16 vCPUs (AMD EPYC)."]}}